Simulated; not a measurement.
{"material": "Pnma SrY₂O₄(001) on Fm-3m SrSe(100)", "family": "junctions of semiconductors and insulators", "design": {"substrate": "SrSe", "film": "SrY2O4", "fit": 1}, "method": "One abrupt interface between two stoichiometric slabs in vacuum, at 0 K, with the film strained to the substrate. Indices are on the axes of each space group's standard setting. Each crystal was relaxed beforehand in r²SCAN+rVV10 in VASP. The learned potential PET-MAD ranked its faces and endings, and with D3 chose the arrangement, and but for magnetic metals and some other magnets set the film's thinning and inner displacements and each slab's far face, which DFT holds as they are. r²SCAN+rVV10 in our DFT code (PAW, 480 eV, dipole correction) relaxed up to 6 Å on each side of the interface, and the same atoms of each slab alone, for up to three pairs of endings. The values are those of the pair with the highest work of separation less the cost of its two cuts, which is the potential's less what the bare slabs gain in DFT. Band edges are those of the unstrained bulk crystals in HSE06, plus any spin–orbit shift from r²SCAN in VASP, lined up by the atoms' potentials in each slab's middle, and followed to the interface along any field there.", "check_against_measurements": {"summary": "The valence offsets were compared with published measurements on 103 pairs, whatever face was measured, and the conduction offsets on 40, many of them derived from measured gaps. They were 0.91 and 0.93 eV off (root mean square). Half of the valence offsets were within 0.38 eV, but 19 missed by over 1 eV, and the worst by 3.9 eV. Sorted afterwards, those with a face that is said to be made neutral by a partly filled plane, or with a warning of a field, did no better than predicting no change, and those with a gap of over 6 eV were about 1.2 eV off. The work and the dipole are unchecked. About a fifth of the library was added after this comparison: most of its magnets, ordered alloys and semimetals, every crystal of over 24 atoms, and those with Pr, Nd or a noble gas.", "properties": {"valence offset": {"bar": "missed, with a mean error in a change of 0.92 eV, against a bar of 0.35 and 1.76 for predicting no change", "least_change_taken_as_resolved": "0.95 eV"}, "conduction offset": {"bar": "missed, with a mean error in a change of 0.70 eV, against a bar of 0.35 and 1.42 for predicting no change", "least_change_taken_as_resolved": "0.95 eV"}}}, "known_limit": "Our DFT code often warns that a k-mesh, which is shifted off Γ, lacks the crystal's symmetry. For 107 bulk crystals with that warning, the HSE06 gaps were within 0.1 eV of VASP's. Its effect on the slabs is untested.", "warnings": ["Only those faces of SrY₂O₄ that have small cells were tried, so it may have one of lower energy.", "Nothing tests how far the two crystals would react in time, or whether this interface could be grown. Other faces, endings or oxygen contents can give very different values."], "substrate": {"formula": "SrSe", "space_group": "Fm-3m", "lattice_lengths_A": [6.251, 6.251, 6.251], "face": "(100)", "cells_in_the_ending": 1, "outer_planes_before_relaxing": "SrSe, SrSe at 3.1 Å", "on_the_relaxed_bare_face": "each element's outermost atom lies at a depth of 0.0 Å for Se and 0.1 Å for Sr", "hse06_gap_eV": 2.94, "r2scan_rvv10_gap_without_spin_orbit_coupling_eV": 2.6, "spin_orbit_coupling_included": true, "bare_ionisation_energy_eV": 4.91, "bare_electron_affinity_eV": 1.97}, "film": {"formula": "SrY2O4", "space_group": "Pnma", "lattice_lengths_A": [10.03, 3.404, 11.889], "face": "(001)", "cells_in_the_ending": 1, "outer_planes_before_relaxing": "O, O at 0.5 Å, Sr at 0.8 Å, Y₂ at 1.3 Å", "on_the_relaxed_bare_face": "each element's outermost atom lies at a depth of 0.0 Å for O, 0.8 Å for Sr and 1.0 Å for Y", "note": "The lattice lengths are the unstrained crystal's, and the bare levels the strained film's.", "hse06_gap_eV": 5.3, "r2scan_rvv10_gap_without_spin_orbit_coupling_eV": 4.25, "spin_orbit_coupling_included": true, "bare_ionisation_energy_eV": 6.6, "bare_electron_affinity_eV": 1.29}, "fit": "3 cells of SrY₂O₄(001) on 5 of SrSe(100), with [010] along [01-3], in 97.7 Å² and 228 atoms; the film is strained by −1.5% and −3.2% in the plane and +1.6% along its normal", "values": {"valence_offset_eV": -1.7, "conduction_offset_eV": 0.66, "work_of_separation_J_per_m2": 0.7, "shortest_distance_across_A": 2.39, "interface_dipole_eV": -0.01, "alignment": "straddling (type I), with the lower conduction edge in SrSe and the higher valence edge in SrSe"}, "standard_errors": {}, "definitions": {"valence_offset_eV": "The film's valence edge less the substrate's.", "conduction_offset_eV": "The film's conduction edge less the substrate's.", "work_of_separation_J_per_m2": "The energy to part the interface into two relaxed slabs, with the film still strained.", "shortest_distance_across_A": "The shortest distance between an atom of the substrate and one of the film.", "interface_dipole_eV": "How far joining raises the film's levels against the substrate's, from where a common vacuum level puts them."}, "search": ["the learned potential PET-MAD, with D3's dispersion, relaxed 32 placings, and has a work of separation of 0.76 J/m² for this one", "SrSe ends, before relaxing and in one cell of its face, in SrSe, SrSe at 3.1 Å", "SrY₂O₄ ends, before relaxing and in one cell of its face, in O, O at 0.5 Å, Sr at 0.8 Å, Y₂ at 1.3 Å"], "other_endings": [], "bonding": "shortest distance across 2.39 Å (O–Sr, the film's atom first); contacts within 1.17 times their covalent radii and 0.7 Å of both atoms' shortest: O–Sr 5.1 per nm² at 2.39–2.87 Å, Sr–Se 4.1 per nm² at 3.13–3.62 Å, Y–Se 1.0 per nm² at 3.39 Å, Sr–Sr 1.0 per nm² at 3.92 Å", "structure": {"cell_A": [[4.42, 8.84, 0.0], [-8.84, 4.42, 0.0], [0.0, 0.0, 56.0]], "symbols": "Sr Se Sr Se Sr Se Sr Se Sr Se Sr Se Sr Se Sr Se Sr Se Sr Se Sr Se Sr Se Sr Se Sr Se Sr Se Sr Se Sr Se Sr Se Sr Se Sr Se Sr Se Sr Se Sr Se Sr Se Sr Se Sr Se Sr Se Sr Se Sr Se Sr Se O O Sr Y Y O O O O Y Y Sr O O O O Sr Y Y O O O O Y Y Sr O O O O Sr Y Y O O O O Y Y Sr O O O O Sr Y Y O O O O Y Y Sr O O O O Sr Y Y O O O O Y Y Sr O O O O Sr Y Y O O O O Y Y Sr O O O O Sr Y Y O O O O Y Y Sr O O O O Sr Y Y O O O O Y Y Sr O O O O Sr Y Y O O O O Y Y Sr O O O O Sr Y Y O O O O Y Y Sr O O O O Sr Y Y O O O O Y Y Sr O O O O Sr Y Y O O O O Y Y Sr O O", "substrate_atoms": 60, "positions_from_the_learned_potential_A": [[-2.21, 6.63, 7.58], [-4.42, 4.42, 7.49], [-4.42, 4.43, 10.61], [-2.21, 6.63, 10.64], [-2.21, 6.63, 13.75], [-4.42, 4.42, 13.75], [-4.42, 4.42, 16.87], [-2.21, 6.63, 16.87], [-2.21, 6.61, 19.96], [-4.46, 4.41, 20.0], [-4.17, 4.23, 23.09], [-2.45, 6.82, 22.92], [-2.21, 11.05, 7.58], [-4.42, 8.84, 7.49], [-4.42, 8.85, 10.61], [-2.21, 11.05, 10.64], [-2.21, 11.05, 13.75], [-4.42, 8.84, 13.75], [-4.42, 8.84, 16.87], [-2.21, 11.05, 16.87], [-2.22, 11.06, 20.01], [-4.48, 8.86, 19.91], [-4.55, 8.9, 22.85], [-2.3, 11.11, 23.3], [-6.63, 6.63, 7.58], [0.0, 0.0, 7.49], [-8.84, 4.43, 10.61], [-6.63, 6.63, 10.64], [-6.63, 6.63, 13.75], [0.0, 0.0, 13.75], [0.0, 0.0, 16.87], [-6.63, 6.63, 16.87], [-6.66, 6.62, 20.04], [-4.39, 13.24, 20.05], [4.27, 8.87, 23.24], [-6.38, 6.51, 23.79], [2.21, 6.63, 7.58], [0.0, 4.42, 7.49], [0.0, 4.43, 10.61], [2.21, 6.63, 10.64], [2.21, 6.63, 13.75], [0.0, 4.42, 13.75], [0.0, 4.42, 16.87], [2.21, 6.63, 16.87], [2.15, 6.65, 20.02], [0.02, 4.41, 20.08], [-0.23, 4.55, 23.65], [2.19, 6.59, 23.18], [-2.21, 2.21, 7.58], [0.0, 8.84, 7.49], [0.0, 8.85, 10.61], [-2.21, 2.21, 10.64], [-2.21, 2.21, 13.75], [0.0, 8.84, 13.75], [0.0, 8.84, 16.87], [-2.21, 2.21, 16.87], [-2.17, 2.21, 19.94], [-0.03, 8.86, 19.95], [-0.04, 8.81, 23.07], [-2.12, 2.13, 22.89], [-7.88, 5.3, 48.51], [-1.41, 11.27, 48.03], [-0.98, 1.85, 47.73], [-4.09, 3.4, 47.28], [-3.31, 12.23, 47.57], [1.09, 10.02, 47.19], [3.62, 8.76, 46.18], [-6.46, 4.59, 45.87], [-3.82, 3.27, 45.11], [-8.24, 5.48, 44.76], [1.26, 9.93, 44.74], [-1.74, 11.44, 44.29], [-1.28, 1.99, 43.9], [-3.96, 12.54, 43.46], [0.46, 10.33, 42.67], [-5.66, 4.2, 42.19], [2.74, 9.2, 41.88], [-3.17, 12.15, 41.39], [-3.81, 3.27, 41.37], [-8.23, 5.48, 40.97], [-1.99, 2.35, 40.26], [-0.59, 10.87, 39.83], [-3.2, 12.16, 39.12], [1.23, 9.95, 38.72], [-8.26, 5.49, 38.71], [-5.33, 4.03, 38.21], [3.08, 9.02, 37.91], [-3.05, 2.89, 37.42], [-7.47, 5.1, 36.63], [-1.34, 11.23, 36.14], [-0.9, 1.82, 35.84], [-3.83, 3.28, 35.35], [-3.19, 12.16, 35.33], [1.22, 9.96, 34.93], [3.83, 8.66, 34.22], [-6.41, 4.56, 33.79], [-3.81, 3.27, 33.08], [-8.23, 5.48, 32.68], [1.25, 9.94, 32.66], [-1.68, 11.41, 32.17], [-1.24, 1.99, 31.87], [-3.96, 12.54, 31.38], [0.45, 10.35, 30.61], [-5.69, 4.18, 30.11], [2.69, 9.21, 29.8], [-3.19, 12.15, 29.31], [-3.82, 3.26, 29.33], [-8.26, 5.48, 28.98], [-1.98, 2.3, 28.18], [-0.67, 10.92, 27.8], [-3.3, 12.24, 26.95], [1.22, 10.06, 26.46], [0.39, 1.21, 26.82], [-5.46, 4.07, 26.34], [3.15, 9.04, 25.84], [-3.44, 3.23, 25.54], [-4.93, 11.19, 48.51], [-2.88, 8.32, 48.03], [1.97, 7.74, 47.73], [-1.14, 9.3, 47.28], [-4.79, 9.28, 47.57], [-0.38, 7.07, 47.19], [2.15, 5.81, 46.18], [-3.51, 10.48, 45.87], [-0.87, 9.16, 45.11], [-5.29, 11.37, 44.76], [-0.21, 6.99, 44.74], [-3.21, 8.49, 44.29], [1.67, 7.89, 43.9], [-5.43, 9.6, 43.46], [-1.01, 7.39, 42.67], [-2.72, 10.09, 42.19], [1.27, 6.25, 41.88], [-4.64, 9.2, 41.39], [-0.86, 9.16, 41.37], [-5.28, 11.37, 40.97], [0.95, 8.24, 40.26], [-2.06, 7.92, 39.83], [-4.67, 9.22, 39.12], [-0.25, 7.01, 38.72], [-5.31, 11.38, 38.71], [-2.38, 9.92, 38.21], [1.61, 6.08, 37.91], [-0.1, 8.78, 37.42], [-4.52, 10.99, 36.63], [-2.81, 8.29, 36.14], [2.04, 7.71, 35.84], [-0.89, 9.17, 35.35], [-4.67, 9.22, 35.33], [-0.25, 7.01, 34.93], [2.36, 5.71, 34.22], [-3.47, 10.45, 33.79], [-0.86, 9.16, 33.08], [-5.28, 11.37, 32.68], [-0.22, 6.99, 32.66], [-3.15, 8.46, 32.17], [1.7, 7.88, 31.87], [-5.43, 9.6, 31.38], [-1.02, 7.44, 30.61], [-2.75, 10.1, 30.1], [1.25, 6.26, 29.72], [-4.64, 9.2, 29.31], [-0.86, 9.18, 29.3], [-5.27, 11.32, 28.83], [0.95, 8.36, 28.18], [-2.16, 7.95, 27.79], [-4.64, 9.21, 26.6], [-0.26, 7.04, 26.69], [3.41, 7.01, 26.61], [-2.31, 9.94, 26.2], [1.57, 6.0, 26.39], [-0.27, 8.87, 25.45], [-6.4, 8.25, 48.51], [-4.35, 5.38, 48.03], [0.5, 4.79, 47.73], [-2.61, 6.35, 47.28], [-6.26, 6.33, 47.57], [-1.85, 4.13, 47.19], [0.67, 2.86, 46.18], [-4.98, 7.53, 45.87], [-2.34, 6.21, 45.11], [-6.76, 8.42, 44.76], [-1.69, 4.04, 44.74], [-4.69, 5.55, 44.29], [0.2, 4.94, 43.9], [-6.91, 6.65, 43.46], [-2.48, 4.44, 42.67], [-4.19, 7.14, 42.19], [-0.2, 3.3, 41.88], [-6.12, 6.26, 41.39], [-2.34, 6.21, 41.37], [-6.75, 8.42, 40.97], [-0.52, 5.3, 40.26], [-3.54, 4.98, 39.83], [-6.14, 6.27, 39.12], [-1.72, 4.06, 38.72], [-6.78, 8.43, 38.71], [-3.85, 6.97, 38.21], [0.13, 3.13, 37.91], [-1.57, 5.83, 37.42], [-5.99, 8.04, 36.63], [-4.28, 5.34, 36.14], [0.57, 4.76, 35.84], [-2.36, 6.23, 35.35], [-6.14, 6.27, 35.33], [-1.72, 4.06, 34.93], [0.89, 2.77, 34.22], [-4.94, 7.51, 33.79], [-2.33, 6.21, 33.08], [-6.76, 8.42, 32.68], [-1.7, 4.05, 32.66], [-4.62, 5.51, 32.17], [0.23, 4.93, 31.87], [-6.91, 6.65, 31.38], [-2.53, 4.44, 30.63], [-4.22, 7.18, 30.17], [-0.2, 3.33, 29.83], [-6.08, 6.25, 29.33], [-2.36, 6.23, 29.38], [-6.7, 8.41, 28.83], [-0.62, 5.32, 28.33], [-3.65, 5.06, 27.87], [-6.23, 6.23, 27.08], [-1.78, 4.09, 26.75], [-6.77, 8.37, 26.6], [-3.7, 6.85, 26.1], [0.1, 3.21, 25.98], [-1.54, 5.78, 25.52]], "relaxed_positions_A": [[-2.21, 6.63, 7.58], [-4.42, 4.42, 7.49], [-4.42, 4.43, 10.61], [-2.21, 6.63, 10.64], [-2.21, 6.63, 13.75], [-4.42, 4.42, 13.75], [-4.42, 4.42, 16.87], [-2.21, 6.63, 16.87], [-2.21, 6.61, 19.95], [-4.46, 4.4, 20.0], [-4.19, 4.22, 23.07], [-2.46, 6.81, 22.92], [-2.21, 11.05, 7.58], [-4.42, 8.84, 7.49], [-4.42, 8.85, 10.61], [-2.21, 11.05, 10.64], [-2.21, 11.05, 13.75], [-4.42, 8.84, 13.75], [-4.42, 8.84, 16.87], [-2.21, 11.05, 16.87], [-2.22, 11.05, 20.01], [-4.48, 8.85, 19.92], [-4.56, 8.89, 22.88], [-2.3, 11.1, 23.32], [-6.63, 6.63, 7.58], [0.0, 0.0, 7.49], [-8.84, 4.43, 10.61], [-6.63, 6.63, 10.64], [-6.63, 6.63, 13.75], [0.0, 0.0, 13.75], [0.0, 0.0, 16.87], [-6.63, 6.63, 16.87], [-6.67, 6.62, 20.03], [-4.4, 13.23, 20.05], [4.28, 8.86, 23.23], [-6.38, 6.48, 23.81], [2.21, 6.63, 7.58], [0.0, 4.42, 7.49], [0.0, 4.43, 10.61], [2.21, 6.63, 10.64], [2.21, 6.63, 13.75], [0.0, 4.42, 13.75], [0.0, 4.42, 16.87], [2.21, 6.63, 16.87], [2.15, 6.64, 20.02], [0.01, 4.41, 20.08], [-0.25, 4.55, 23.65], [2.18, 6.58, 23.2], [-2.21, 2.21, 7.58], [0.0, 8.84, 7.49], [0.0, 8.85, 10.61], [-2.21, 2.21, 10.64], [-2.21, 2.21, 13.75], [0.0, 8.84, 13.75], [0.0, 8.84, 16.87], [-2.21, 2.21, 16.87], [-2.18, 2.2, 19.94], [-0.03, 8.85, 19.95], [-0.04, 8.8, 23.09], [-2.13, 2.12, 22.89], [-7.86, 5.31, 48.52], [-1.39, 11.28, 48.04], [-0.96, 1.86, 47.74], [-4.07, 3.41, 47.29], [-3.3, 12.24, 47.58], [1.11, 10.03, 47.2], [3.63, 8.77, 46.19], [-6.44, 4.6, 45.89], [-3.8, 3.28, 45.12], [-8.23, 5.49, 44.77], [1.27, 9.95, 44.75], [-1.73, 11.45, 44.3], [-1.26, 2.01, 43.92], [-3.95, 12.56, 43.48], [0.48, 10.35, 42.68], [-5.65, 4.21, 42.2], [2.76, 9.21, 41.89], [-3.16, 12.16, 41.4], [-3.8, 3.28, 41.38], [-8.21, 5.49, 40.99], [-1.98, 2.36, 40.28], [-0.58, 10.88, 39.84], [-3.18, 12.18, 39.13], [1.24, 9.97, 38.73], [-8.24, 5.5, 38.72], [-5.31, 4.04, 38.23], [3.09, 9.04, 37.92], [-3.03, 2.9, 37.44], [-7.45, 5.11, 36.64], [-1.32, 11.25, 36.16], [-0.89, 1.83, 35.85], [-3.82, 3.29, 35.36], [-3.18, 12.18, 35.34], [1.24, 9.97, 34.94], [3.85, 8.67, 34.23], [-6.4, 4.57, 33.8], [-3.79, 3.28, 33.09], [-8.22, 5.49, 32.69], [1.26, 9.95, 32.68], [-1.66, 11.42, 32.18], [-1.23, 2.0, 31.88], [-3.95, 12.56, 31.39], [0.45, 10.37, 30.63], [-5.67, 4.19, 30.12], [2.71, 9.21, 29.81], [-3.17, 12.16, 29.32], [-3.8, 3.27, 29.33], [-8.24, 5.49, 28.98], [-1.97, 2.32, 28.2], [-0.64, 10.92, 27.81], [-3.27, 12.24, 26.98], [1.24, 10.06, 26.47], [0.42, 1.21, 26.82], [-5.43, 4.08, 26.36], [3.17, 9.05, 25.87], [-3.41, 3.24, 25.56], [-4.92, 11.21, 48.52], [-2.87, 8.34, 48.04], [1.98, 7.75, 47.74], [-1.13, 9.31, 47.29], [-4.77, 9.29, 47.58], [-0.37, 7.09, 47.2], [2.16, 5.82, 46.19], [-3.5, 10.49, 45.89], [-0.86, 9.17, 45.12], [-5.28, 11.38, 44.77], [-0.2, 7.0, 44.75], [-3.2, 8.51, 44.3], [1.68, 7.9, 43.92], [-5.42, 9.61, 43.48], [-1.0, 7.4, 42.68], [-2.7, 10.1, 42.2], [1.28, 6.26, 41.89], [-4.63, 9.22, 41.4], [-0.85, 9.17, 41.38], [-5.27, 11.38, 40.99], [0.97, 8.26, 40.28], [-2.05, 7.94, 39.84], [-4.66, 9.23, 39.13], [-0.23, 7.02, 38.73], [-5.3, 11.39, 38.72], [-2.37, 9.93, 38.23], [1.62, 6.09, 37.92], [-0.09, 8.79, 37.44], [-4.51, 11.0, 36.64], [-2.8, 8.3, 36.16], [2.06, 7.72, 35.85], [-0.87, 9.19, 35.36], [-4.65, 9.23, 35.34], [-0.24, 7.02, 34.94], [2.37, 5.73, 34.23], [-3.45, 10.47, 33.8], [-0.85, 9.17, 33.09], [-5.27, 11.38, 32.69], [-0.21, 7.01, 32.68], [-3.14, 8.47, 32.18], [1.72, 7.89, 31.88], [-5.42, 9.61, 31.39], [-1.02, 7.45, 30.63], [-2.73, 10.11, 30.11], [1.27, 6.26, 29.71], [-4.62, 9.21, 29.31], [-0.84, 9.19, 29.31], [-5.25, 11.34, 28.84], [0.96, 8.38, 28.21], [-2.13, 7.95, 27.8], [-4.61, 9.21, 26.63], [-0.23, 7.05, 26.71], [3.44, 7.0, 26.62], [-2.28, 9.94, 26.22], [1.6, 6.01, 26.48], [-0.25, 8.87, 25.47], [-6.39, 8.26, 48.52], [-4.34, 5.39, 48.04], [0.51, 4.81, 47.74], [-2.6, 6.36, 47.29], [-6.25, 6.34, 47.58], [-1.84, 4.14, 47.2], [0.69, 2.88, 46.19], [-4.97, 7.55, 45.89], [-2.33, 6.23, 45.12], [-6.75, 8.44, 44.77], [-1.67, 4.05, 44.75], [-4.67, 5.56, 44.3], [0.21, 4.95, 43.92], [-6.89, 6.66, 43.48], [-2.47, 4.45, 42.68], [-4.18, 7.16, 42.2], [-0.19, 3.32, 41.89], [-6.1, 6.27, 41.4], [-2.32, 6.23, 41.38], [-6.74, 8.44, 40.99], [-0.51, 5.31, 40.28], [-3.52, 4.99, 39.84], [-6.13, 6.28, 39.13], [-1.71, 4.07, 38.73], [-6.77, 8.45, 38.72], [-3.84, 6.99, 38.23], [0.15, 3.14, 37.92], [-1.56, 5.85, 37.44], [-5.98, 8.06, 36.64], [-4.27, 5.35, 36.16], [0.58, 4.78, 35.85], [-2.35, 6.24, 35.36], [-6.13, 6.28, 35.34], [-1.71, 4.07, 34.94], [0.9, 2.78, 34.23], [-4.93, 7.52, 33.8], [-2.32, 6.23, 33.09], [-6.74, 8.44, 32.69], [-1.68, 4.06, 32.68], [-4.61, 5.53, 32.18], [0.24, 4.95, 31.88], [-6.89, 6.66, 31.39], [-2.52, 4.46, 30.64], [-4.21, 7.19, 30.18], [-0.19, 3.34, 29.84], [-6.07, 6.26, 29.34], [-2.35, 6.25, 29.38], [-6.68, 8.42, 28.84], [-0.61, 5.34, 28.36], [-3.61, 5.07, 27.88], [-6.21, 6.24, 27.1], [-1.76, 4.1, 26.76], [-6.74, 8.38, 26.6], [-3.67, 6.84, 26.09], [0.12, 3.22, 26.01], [-1.5, 5.79, 25.53]], "largest_force_eV_per_A": 0.008}, "notes_on_the_results": {"warnings": ["In the slab of SrY₂O₄, the elements' potentials have shifted from the bulk's by amounts that differ by 0.28 eV, and their mean places its edges."]}, "run_times": ["structure search with the learned potential PET-MAD and D3 (228 atoms): 347 s on 16 vCPUs (AMD EPYC).", "r²SCAN+rVV10 potentials and edges of a bulk crystal in our DFT code, 2 runs (2 to 28 atoms): 7 to 9 s each on 16 vCPUs (AMD EPYC, Intel Xeon).", "HSE06 band edges of a bulk crystal in our DFT code (2 atoms): 6 s on 16 vCPUs (AMD EPYC).", "HSE06 band edges of a bulk crystal in our DFT code (28 atoms): 7 s on 60 vCPUs (AMD EPYC).", "r²SCAN+rVV10 relaxation of a slab in our DFT code, 3 runs (60 to 228 atoms): 43 to 1,259 s each on 16 vCPUs (AMD EPYC, Intel Xeon).", "r²SCAN+rVV10 single point of a slab in our DFT code, 3 runs (60 to 228 atoms): 28 to 376 s each on 16 vCPUs (AMD EPYC, Intel Xeon)."]}